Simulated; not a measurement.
{"formula": "ScRhGa4", "space_group": "Cmcm", "property": "orbital make-up of the electronic states", "method": {"name": "r²SCAN, with Löwdin's projections of the states", "program": "our DFT code", "known_error": "In our tests on 61 crystals, our DFT code and VASP agreed within 0.05 eV on a centre and 1 point on a share nine times in ten, but another choice of orbitals often changes a share by 10 to 60% of itself, and typically moves a centre by 0.1 eV, or by 0.3 for an early metal's d and 0.7 for a metal's p."}, "notes": ["Our DFT code projects the states on free atoms' orbitals, made orthogonal by Löwdin's method, and our own script averages over energy, so counts and shares are approximate.", "A shell's centre is the mean energy of the middle 80% of its filled states, over all its element's atoms, and its marks are the means around their 10% and 90% points. Its count includes its share of the bonds, so a formally empty shell has one too.", "Energies are from the Fermi level, and states are counted down to −12 eV, or −17 for Sc 3d, Ga 4s and Ga 4p. A shell may have gaps between its marks, so its centre is a mean and needn't be a level. Weight in a distant band can pull a mark far out, and the centre too.", "Densities of states are of both spins, and are converged to about 5%, except beside narrow peaks and in dips. Those at the Fermi level are averaged over about 0.1 eV, so beside a steep edge they take in its tail.", "The rest of the states lies in shells that aren't named, such as most elements' outer s, or in no orbital, as between the atoms. Most metals' empty p shells aren't projected on, so their neighbours' counts and shares take in part of that weight.", "The d shell of Sc is wide enough to take in part of the neighbours' states, so its weight in the filled states and at the Fermi level can be too high."], "structure": {"cell": {"a": 4.134, "b": 15.051, "c": 6.459}, "sites": [["Sc", "4c", 0, 0.3729, 0.25], ["Rh", "4c", 0, 0.7193, 0.25], ["Ga", "4a", 0, 0, 0], ["Ga", "4c", 0, 0.5581, 0.25], ["Ga", "8f", 0, 0.1773, 0.0453]], "relaxed_in": "r²SCAN", "starting_structure": "a guess, made by putting other elements into a known structure and scaling its cell"}, "values": {"filled_shells": {"Sc 3d": {"electrons_per_atom": 1.8, "centre_eV": -2.03, "lower_mark_eV": -6.1, "upper_mark_eV": -0.3}, "Rh 4d": {"electrons_per_atom": 8.4, "centre_eV": -3.0, "lower_mark_eV": -5.0, "upper_mark_eV": -1.3}, "Ga 4s": {"electrons_per_atom": 1.1, "centre_eV": -6.63, "lower_mark_eV": -10.0, "upper_mark_eV": -2.3}, "Ga 4p": {"electrons_per_atom": 2.1, "centre_eV": -3.74, "lower_mark_eV": -8.4, "upper_mark_eV": -0.8}}, "states_at_the_fermi_level_per_eV_per_atom": 0.29, "mean_states_per_eV_per_atom_in_ranges_from_the_fermi_level": {"−1.5 to 0 eV": 0.46, "−0.3 to 0 eV": 0.31, "0 to 0.3 eV": 0.3, "0 to 1.5 eV": 0.41}, "shares_at_the_fermi_level_percent": {"Ga 4p": 42, "Sc 3d": 29, "Rh 4d": 17, "Ga 4s": 9, "the rest": 4}, "states_at_the_fermi_level_per_eV_per_atom_of_its_element": {"Sc 3d": 0.5, "Rh 4d": 0.3, "Ga 4s": 0.039, "Ga 4p": 0.18}}, "ground_state": {"method": "r²SCAN", "program": "our DFT code", "energy_above_hull_meV_per_atom": 73, "magnetic_order": "none"}, "notes_on_the_results": {"notes": ["Within 1.5 eV of the Fermi level the density of states, per eV and atom and averaged over about 0.1 eV, is highest (0.85) at +1.40 eV. Within 1.5 eV of the Fermi level it is lowest (0.25) at +0.70 eV."]}, "run_times": {"this_property": ["Our DFT code, r²SCAN single point with density of states (12 atoms, 486 k-points, 2,890-point k-mesh for the density of states): 35 s on 16 vCPUs (AMD EPYC)."]}}